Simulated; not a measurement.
{"series": "Paramagnetic defects on a site of P in zinc-blende InP, at the charge +3", "what_changes": "what is there (a small v is a vacancy)", "about": "These values are gathered from the members' own records, and the series may have further members that aren't given here. A pair of members is compared in the methods that have both. The methods disagree on it if two put it in opposite orders, each by more than any stated margin, and it's otherwise too close to tell if one is within that margin. Signs are counted likewise. A percentage is null where the mean size is within the margin. Agreement between methods doesn't show that they're right.", "quantities": [{"quantity": "the principal hyperfine coupling of ¹¹⁵In, for the shell and along the axis where it's largest in HSE06, in MHz", "methods_and_checks": ["These are calculated by DFT in VASP, in HSE06, a dielectric-dependent PBE0, r²SCAN and PBEsol, all at HSE06's static structure, with no spin–orbit coupling. Even in the hybrids, a small isotropic part can be off by tens of per cent or more for that reason, as each record's tests on radicals show. Each cell has one k-point. For the same spin density a coupling goes as 1/S. Against measured couplings, HSE06's median error in size was 7% for nuclei other than transition-metal guests' own, which passed our check, and 39% for those, which missed it: d³ and d⁵ ions were too small, and the d⁷ and d⁸ ions of Co, Ni and Cu too large."], "members": [{"member": "Ga_P, S = 1/2", "note": "never the lowest charge", "HSE06": 391.0, "DD-PBE0": 399.0, "r²SCAN": 382.0, "PBEsol": 420.0}, {"member": "In_P, S = 1/2", "note": "never the lowest charge", "HSE06": -612.0, "DD-PBE0": -507.0, "PBEsol": -341.0}]}, {"quantity": "the principal hyperfine coupling of ³¹P, for the shell and along the axis where it's largest in HSE06, in MHz", "methods_and_checks": ["These are calculated by DFT in VASP, in HSE06, a dielectric-dependent PBE0, r²SCAN and PBEsol, all at HSE06's static structure, with no spin–orbit coupling. Even in the hybrids, a small isotropic part can be off by tens of per cent or more for that reason, as each record's tests on radicals show. Each cell has one k-point. For the same spin density a coupling goes as 1/S. Against measured couplings, HSE06's median error in size was 7% for nuclei other than transition-metal guests' own, which passed our check, and 39% for those, which missed it: d³ and d⁵ ions were too small, and the d⁷ and d⁸ ions of Co, Ni and Cu too large."], "members": [{"member": "Ga_P, S = 1/2", "note": "never the lowest charge", "HSE06": 175.0, "DD-PBE0": 166.0, "r²SCAN": 190.0, "PBEsol": 164.0}, {"member": "In_P, S = 1/2", "note": "never the lowest charge", "HSE06": 165.0, "DD-PBE0": 157.0, "r²SCAN": 179.0, "PBEsol": 155.0}], "agreement": {"margin": 1.0, "all methods": {"on_each_member's_sign": {"agree": 2, "disagree": 0}, "on_each_pair's_order": {"agree": 1, "disagree": 0}}, "DD-PBE0 against HSE06": {"on_each_member's_sign": {"agree": 2, "disagree": 0}, "on_each_pair's_order": {"agree": 1, "disagree": 0}, "mean_difference": -8.5, "mean_absolute_difference_as_percent_of_the_mean_size": 5.0, "mean_absolute_difference_in_changes_between_members_as_percent_of_their_mean_size": 10.0}, "r²SCAN against HSE06": {"on_each_member's_sign": {"agree": 2, "disagree": 0}, "on_each_pair's_order": {"agree": 1, "disagree": 0}, "mean_difference": 14.5, "mean_absolute_difference_as_percent_of_the_mean_size": 8.5, "mean_absolute_difference_in_changes_between_members_as_percent_of_their_mean_size": 10.0}, "PBEsol against HSE06": {"on_each_member's_sign": {"agree": 2, "disagree": 0}, "on_each_pair's_order": {"agree": 1, "disagree": 0}, "mean_difference": -10.5, "mean_absolute_difference_as_percent_of_the_mean_size": 6.2, "mean_absolute_difference_in_changes_between_members_as_percent_of_their_mean_size": 10.0}}}]}